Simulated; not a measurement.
{"property": "segregation of a dopant, solute or vacancy to a planar fault", "host": "Ge", "host_structure": "diamond-cubic", "fault": "intrinsic stacking fault on (1 1 1)", "guest": "Zr on a site of Ge, neutral", "series": ["Guests on sites of Ge at the intrinsic stacking fault on (1 1 1) in diamond-cubic Ge"], "definition": "A segregation energy is that of the cell with the guest at a site, less that with it at the reference, 12.7 Å from the fault's middle. A negative one means that the fault binds the guest. The record is for this charge alone, which needn't be the stable one.", "method": "r²SCAN in VASP 6.6.1, with plane waves and PAW, in a fixed periodic cell of 192 sites, in which the faults lie 26 Å apart and the guest 13.9 Å from its images. The learned potential PET-MAD, which knows no charge, relaxed 20 starts, with the guest or its neighbours pushed off each site. r²SCAN relaxed every atom, from each ideal site and from a form off it, and from six pushes of the guest or a neighbour, shaken and without symmetry. It took the PAW files Ge and Zr_sv, and our own optimiser moved the atoms. Any Bader charges are critic2's, on VASP's grid, and any moments are within the PAW spheres. The plane waves had a cutoff of 350 eV, with Gaussian smearing of 0.01 eV, and energies are taken to zero width. The k-mesh was 2×2×1, shifted off Γ. Each final structure was run with and without spin, unless it had closed shells and a gap of over 0.4 eV, and the lower state kept. HSE06 and PBEsol repeated the main sites as single points on r²SCAN's structures, at 350 and 350 eV. The structures were scaled by 1.004 for PBEsol, which brings the pure host to that functional's own volume. HSE06 began from r²SCAN's spin, at the one k-point (¼, ¼, ¼) and with a coarser grid for the orbitals, and its energies add r²SCAN's change from those to its own mesh and grid. There is no spin–orbit coupling, and no vibration or temperature. Neighbours are listed out to 3.00 Å, or to 1.22 times the nearest one's distance if that is more. The clean fault's and the perfect crystal's values are from smaller cells, with their own meshes and cutoffs.", "known_errors": "No segregation energy has been checked against a measurement. Wider or longer cells moved ten guests' energies by 0.003 eV (3%) on average, and at most by 0.019. A search with about three times the starts, and harder shakes, changed one of 32 cases drawn at random by over 0.01 eV: an interstitial H, by 0.08. None of those guests had a lone pair. Any checks and tests that are quoted were made in another program, our DFT code, on like cells. On 33 cases in semiconductors, the two programs' segregation energies differed on average by 0.005 eV (2%) in r²SCAN and 0.004 (2%) in HSE06, and at most by 0.04 of 1.5 eV.", "doubts": ["Some of these results are doubtful; see the notes after them."], "segregation_energy_on_the_site_nearest_the_fault's_middle_eV": {"r2SCAN": -0.437, "HSE06": -0.435, "PBEsol": -0.469}, "agreement": "The methods agree on the sign. They span 0.034, or 8% of their mean size.", "lowest_site_near_the_fault": {"height_ang": -3.71, "segregation_energy_eV": {"r2SCAN": -0.455, "HSE06": -0.455, "PBEsol": -0.479}}, "sites": [{"height_ang": -0.41, "segregation_energy_eV": {"r2SCAN": -0.437, "HSE06": -0.435, "PBEsol": -0.469}, "r2SCAN": {"without_the_guest": {"stacking": "hexagonal", "neighbours_ang": "3 Ge at 2.462, 1 Ge at 2.476"}, "neighbours_ang": "3 Ge at 2.587, 1 Ge at 2.946, 1 Ge at 3.057", "move_off_the_site_ang": 1.09, "bader_charge_e": 1.4, "gap_on_a_mesh_that_misses_the_band_edges_eV": 0.85}}, {"height_ang": -2.89, "segregation_energy_eV": {"r2SCAN": -0.107, "HSE06": -0.112, "PBEsol": 0.128}, "r2SCAN": {"without_the_guest": {"stacking": "hexagonal", "neighbours_ang": "3 Ge at 2.460, 1 Ge at 2.476"}, "neighbours_ang": "1 Ge at 2.603, 3 Ge at 2.628", "move_off_the_site_ang": 0.03, "bader_charge_e": 1.5, "gap_on_a_mesh_that_misses_the_band_edges_eV": 0.9}}, {"height_ang": -3.71, "segregation_energy_eV": {"r2SCAN": -0.455, "HSE06": -0.455, "PBEsol": -0.479}, "r2SCAN": {"without_the_guest": {"stacking": "cubic", "neighbours_ang": "4 Ge at 2.460"}, "neighbours_ang": "3 Ge at 2.587, 1 Ge at 2.966, 1 Ge at 2.988", "move_off_the_site_ang": 1.07, "bader_charge_e": 1.4, "gap_on_a_mesh_that_misses_the_band_edges_eV": 0.87}}, {"height_ang": -10.27, "segregation_energy_eV": {"r2SCAN": -0.001}, "r2SCAN": {"without_the_guest": {"stacking": "cubic", "neighbours_ang": "4 Ge at 2.459"}, "neighbours_ang": "3 Ge at 2.574, 1 Ge at 2.899", "move_off_the_site_ang": 0.94, "bader_charge_e": 1.4, "gap_on_a_mesh_that_misses_the_band_edges_eV": 0.82}}, {"height_ang": -12.73, "role": "the reference", "stands_at_eV": 0.0, "r2SCAN": {"without_the_guest": {"stacking": "cubic", "neighbours_ang": "4 Ge at 2.459"}, "neighbours_ang": "3 Ge at 2.575, 1 Ge at 2.899", "move_off_the_site_ang": 0.94, "bader_charge_e": 1.4, "gap_on_a_mesh_that_misses_the_band_edges_eV": 0.83}}], "change_in_the_fault's_energy_for_each_percent_of_those_sites_mJ_per_m2": {"about": "It's an estimate for dilute guests spread at random, with no segregation. One part sums the energies on the 6 atomic planes of Ge nearest the fault, and is uncertain by about 0.3, from the reference alone. The other is from the clean fault's energies in our DFT code under biaxial strains of ±2%, as each per cent changes the lattice by +0.079%, taken as alike along all axes.", "r2SCAN": -22.1, "its_parts": {"from_the_sites": -22.9, "from_the_lattice": 0.8}}, "relaxation_volume_at_the_reference_from_the_cell's_pressure_r2SCAN_ang3": 5.5, "clean_fault_r2SCAN": {"energy_mJ_per_m2": 77.3, "expansion_along_the_normal_ang": 0.038, "volume_for_each_site_ang3": 22.94}, "perfect_crystal_r2SCAN": {"space_group": "Fd-3m (227)", "unstrained_cell_to_which_the_indices_refer": {"a_ang": 5.68, "b_ang": 5.68, "c_ang": 5.68, "alpha": 90.0, "beta": 90.0, "gamma": 90.0}, "bulk_modulus_at_fixed_shape_and_sites_GPa": 73, "unstrained_gap_on_its_own_denser_mesh_eV": 0.37}, "structures_r2SCAN": {"about": "The atoms are those nearest the guest, in Å from it, with z along the fault's normal.", "cell_ang": [[12.049, -6.957, 0.0], [0.0, 13.913, 0.0], [0.0, 0.0, 26.272]], "at_a_height_of_-0.41_ang": ["Zr 0.000 0.000 0.000", "Ge 2.218 1.281 -0.368", "Ge -0.002 -2.560 -0.369", "Ge -2.218 1.279 -0.368", "Ge -0.001 -0.001 2.946", "Ge -0.002 -0.002 -3.057", "Ge 2.076 1.199 2.134", "Ge -0.001 -2.400 2.133", "Ge -2.079 1.199 2.134", "Ge 2.048 3.580 -1.122", "Ge 4.124 -0.015 -1.122", "Ge -2.078 -3.565 -1.122", "Ge 2.074 -3.568 -1.122", "Ge -4.127 -0.016 -1.121", "Ge -2.053 3.580 -1.122"], "at_the_reference": ["Zr 0.000 0.000 0.000", "Ge 0.974 0.562 2.315", "Ge 0.941 -2.011 -1.304", "Ge -1.273 1.819 -1.305", "Ge 2.365 1.367 -0.972", "Ge -1.158 -0.669 2.951", "Ge -1.189 -3.020 -0.359", "Ge -3.212 0.480 -0.359", "Ge -1.203 -3.006 2.121", "Ge -3.204 0.461 2.121", "Ge -3.242 -1.872 -1.146", "Ge 2.854 -3.127 -0.322", "Ge -1.282 4.036 -0.323", "Ge 0.798 2.863 3.052", "Ge 2.878 -0.740 3.053", "Ge -1.299 1.634 -3.718", "Ge 0.766 -1.942 -3.719"]}, "notes_on_the_results": {"doubts": ["The lowest form found isn't the same at every site, so a lower one may have been missed at some.", "Every method takes the structures that r²SCAN prefers. At one or more sites, PBEsol probably prefers another form, so from its own lowest structures its energies would differ."]}, "run_times": ["r²SCAN relaxation of the perfect crystal, in VASP (2 atoms): 169 s on 16 vCPUs (AMD EPYC).", "r²SCAN relaxation of a fault, with single points of it and of the perfect crystal, in VASP (16 atoms): 243 s on 32 vCPUs (AMD EPYC).", "a search of a guest's sites and forms on the learned potential PET-MAD (192 atoms): 136 s on 16 vCPUs (AMD EPYC).", "r²SCAN runs of the wide cell without a guest, in VASP, 2 runs (192 atoms): 598 to 1,916 s each on 32 vCPUs (AMD EPYC, Intel Xeon).", "r²SCAN relaxation and single point of a guest at one site, in VASP, 40 runs (192 atoms): 1,047 to 4,253 s each on 32 vCPUs (AMD EPYC, Intel Xeon).", "HSE06 single points on r²SCAN's structures, in VASP, 4 runs (192 atoms): 2,675 to 3,432 s each on 32 vCPUs (AMD EPYC, Intel Xeon).", "PBEsol search for the perfect crystal's volume, in VASP (2 atoms): 15 s on 16 vCPUs (AMD EPYC).", "PBEsol single points on r²SCAN's structures, in VASP, 4 runs (192 atoms): 242 to 359 s each on 32 vCPUs (AMD EPYC)."]}